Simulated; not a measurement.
{"formula": "Tl2Cu5Cm3S8", "space_group": "Cm", "property": "altermagnetism and spin splitting", "method": {"name": "r²SCAN", "program": "dft", "known_error": "Its classing of a given order agreed with a second analysis for all 137 antiferromagnets in our tests, so it is as sure as the calculated order and structure."}, "notes": ["The values leave out spin–orbit coupling.", "The remaining notes are on the crystal's structure and ground state.", "Nearly all the compounds of Cm from which the hull is built are copies of like elements' compounds, so a missing competing phase is likelier than usual.", "The gap in r²SCAN is typically 20 to 30% too narrow, by our tests.", "r²SCAN can choose the wrong magnetic order, or give one to a crystal that really has none."], "values": {"is_altermagnet": false, "largest_spin_moment_within_a_sphere_μB": 6.62}, "structure": {"cell": {"a": 13.849, "b": 3.964, "c": 14.897, "beta": 111.55}, "sites": [["Tl", "2a", 0, 0, 0], ["Tl", "2a", 0.3668, 0, 0.5767], ["Cu", "2a", 0.3907, 0, 0.7858], ["Cu", "2a", 0.5931, 0, 0.252], ["Cu", "2a", 0.6495, 0, 0.6249], ["Cu", "2a", 0.7153, 0, 0.9946], ["Cu", "2a", 0.7918, 0, 0.3351], ["Cm", "2a", 0.0454, 0, 0.4112], ["Cm", "2a", 0.1743, 0, 0.8016], ["Cm", "2a", 0.3397, 0, 0.1787], ["S", "2a", 0.0622, 0, 0.6009], ["S", "2a", 0.3072, 0, 0.9889], ["S", "2a", 0.388, 0, 0.3775], ["S", "2a", 0.5656, 0, 0.8504], ["S", "2a", 0.6869, 0, 0.427], ["S", "2a", 0.6961, 0, 0.1556], ["S", "2a", 0.8027, 0, 0.7561], ["S", "2a", 0.9962, 0, 0.213]], "relaxed_in": "r²SCAN", "starting_structure": "a guess, made by putting other elements into another crystal's structure, with its cell estimated from like compounds, by learned potentials and a fit to DFT's volumes"}, "ground_state": {"method": "r²SCAN", "program": "dft", "energy_above_hull_meV_per_atom": 2, "magnetic_order": "antiferromagnetic"}, "notes_on_the_results": {"notes": ["In the calculated order, spins are opposed in all of the Cm1–Cm1 pairs at 3.96 Å and in all of the Cm2–Cm2 pairs at 3.96 Å. An element's sites are numbered as they come in the structure. The real crystal's pattern can be another.", "It isn't an altermagnet, since a translation takes one spin's atoms to the other's, which makes the two spins' bands the same at every k-point. None of the orders that were searched is one."]}}